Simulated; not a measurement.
{"formula": "BaYGa3O7", "space_group": "Cmm2", "property": "Bader charges", "method": {"name": "r²SCAN, with Bader's analysis of the density", "program": "our DFT code", "known_error": "In our tests on over 100 crystals, our DFT code's and VASP's mean charges of an element differed by 0.01 e in the median, and by about 0.3 e at most, in perchlorates, where our DFT code's match a calculation with all the electrons."}, "notes": ["A Bader charge is not an oxidation state: in a salt it's usually smaller, and in an alloy it also counts how the atoms share the space.", "Our own script averages the atoms' charges, and gives any maximum of the density on a bond between two like atoms of a non-metal or metalloid to those atoms.", "The remaining notes are on the crystal's structure and ground state.", "The gap in r²SCAN is typically 20 to 30% too narrow, by our tests."], "structure": {"cell": {"a": 11.159, "b": 11.625, "c": 5.322}, "sites": [["Ba", "4e", 0, 0.1613, 0], ["Y", "4d", 0.3436, 0, 0.0292], ["Ga", "4c", 0.25, 0.25, 0.4861], ["Ga", "4d", 0.1563, 0, 0.4761], ["Ga", "4e", 0, 0.3638, 0.5378], ["O", "2a", 0, 0, 0.3738], ["O", "2b", 0, 0.5, 0.7247], ["O", "4d", 0.1741, 0, 0.8101], ["O", "4e", 0, 0.3814, 0.1981], ["O", "8f", 0.1265, 0.2913, 0.6898], ["O", "8f", 0.2252, 0.1199, 0.2887]], "relaxed_in": "r²SCAN", "starting_structure": "a guess, made by putting other elements into a known structure and scaling its cell"}, "values": {"mean_charges_e": {"Ba": 1.63, "Y": 2.3, "Ga": 1.89, "O": -1.37}, "mean_basin_volumes_Å3": {"Ba": 24.0, "Y": 13.3, "Ga": 8.9, "O": 15.5}}, "ground_state": {"method": "r²SCAN", "program": "our DFT code", "energy_above_hull_meV_per_atom": 34, "magnetic_order": "none"}, "run_times": {"this_property": ["Our DFT code, r²SCAN single point with Bader charges (24 atoms, 128 k-points): 22 s on 16 vCPUs (AMD EPYC)."]}}